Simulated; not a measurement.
{"material": "I-42d ZnSiAs₂(110) on P2₁/c LaTaO₄(100)", "family": "junctions of semiconductors and insulators", "design": {"substrate": "LaTaO4", "film": "ZnSiAs2", "fit": 1}, "method": "One abrupt interface between two stoichiometric slabs in vacuum, at 0 K, with the film strained to the substrate. Indices are on the axes of each space group's standard setting. Each crystal was relaxed beforehand in r²SCAN+rVV10 in VASP. The learned potential PET-MAD ranked its faces and endings, and with D3 chose the arrangement, and but for magnetic metals and some other magnets set the film's thinning and inner displacements and each slab's far face, which DFT holds as they are. r²SCAN+rVV10 in our DFT code (PAW, 480 eV, dipole correction) relaxed up to 6 Å on each side of the interface, and the same atoms of each slab alone, for up to three pairs of endings. The values are those of the pair with the highest work of separation less the cost of its two cuts, which is the potential's less what the bare slabs gain in DFT. Band edges are those of the unstrained bulk crystals in HSE06, plus any spin–orbit shift from r²SCAN in VASP, lined up by the atoms' potentials in each slab's middle, and followed to the interface along any field there.", "check_against_measurements": {"summary": "The valence offsets were compared with published measurements on 103 pairs, whatever face was measured, and the conduction offsets on 40, many of them derived from measured gaps. They were 0.91 and 0.93 eV off (root mean square). Half of the valence offsets were within 0.38 eV, but 19 missed by over 1 eV, and the worst by 3.9 eV. Sorted afterwards, those with a face that is said to be made neutral by a partly filled plane, or with a warning of a field, did no better than predicting no change, and those with a gap of over 6 eV were about 1.2 eV off. The work and the dipole are unchecked. About a fifth of the library was added after this comparison: most of its magnets, ordered alloys and semimetals, every crystal of over 24 atoms, and those with Pr, Nd or a noble gas.", "properties": {"valence offset": {"bar": "missed, with a mean error in a change of 0.92 eV, against a bar of 0.35 and 1.76 for predicting no change", "least_change_taken_as_resolved": "0.95 eV"}, "conduction offset": {"bar": "missed, with a mean error in a change of 0.70 eV, against a bar of 0.35 and 1.42 for predicting no change", "least_change_taken_as_resolved": "0.95 eV"}}}, "known_limit": "Our DFT code often warns that a k-mesh, which is shifted off Γ, lacks the crystal's symmetry. For 107 bulk crystals with that warning, the HSE06 gaps were within 0.1 eV of VASP's. Its effect on the slabs is untested.", "warnings": ["Nothing tests how far the two crystals would react in time, or whether this interface could be grown. Other faces, endings or oxygen contents can give very different values."], "substrate": {"formula": "LaTaO4", "space_group": "P2_1/c", "lattice_lengths_A": [7.617, 5.561, 7.799], "face": "(100)", "cells_in_the_ending": 1, "outer_planes_before_relaxing": "La₂O₂, O₂ at 0.3 Å, Ta₂O₂ at 1.6 Å, O₂ at 2.5 Å", "on_the_relaxed_bare_face": "each element's outermost atom lies at a depth of 0.0 Å for O, 0.6 Å for La and 1.4 Å for Ta", "hse06_gap_eV": 5.0, "r2scan_rvv10_gap_without_spin_orbit_coupling_eV": 3.98, "spin_orbit_coupling_included": true, "bare_ionisation_energy_eV": 7.08, "bare_electron_affinity_eV": 2.08}, "film": {"formula": "ZnSiAs2", "space_group": "I-42d", "lattice_lengths_A": [5.592, 5.592, 10.902], "face": "(110)", "cells_in_the_ending": 1, "outer_planes_before_relaxing": "ZnSiAs₂, ZnSiAs₂ at 2.0 Å", "on_the_relaxed_bare_face": "each element's outermost atom lies at a depth of 0.0 Å for As, 0.8 Å for Zn and 0.9 Å for Si", "note": "The lattice lengths are the unstrained crystal's, and the bare levels the strained film's.", "hse06_gap_eV": 1.69, "r2scan_rvv10_gap_without_spin_orbit_coupling_eV": 1.37, "spin_orbit_coupling_included": true, "bare_ionisation_energy_eV": 5.38, "bare_electron_affinity_eV": 3.69}, "fit": "2 cells of ZnSiAs₂(110) on 2 of LaTaO₄(100), with [1-10] along [001], in 86.7 Å² and 240 atoms; the film is strained by +2.0% and −1.4% in the plane and −0.4% along its normal", "values": {"valence_offset_eV": 3.74, "conduction_offset_eV": 0.43, "work_of_separation_J_per_m2": 1.01, "shortest_distance_across_A": 1.71, "interface_dipole_eV": 2.04, "alignment": "staggered (type II), with the lower conduction edge in LaTaO₄ and the higher valence edge in ZnSiAs₂"}, "standard_errors": {}, "definitions": {"valence_offset_eV": "The film's valence edge less the substrate's.", "conduction_offset_eV": "The film's conduction edge less the substrate's.", "work_of_separation_J_per_m2": "The energy to part the interface into two relaxed slabs, with the film still strained.", "shortest_distance_across_A": "The shortest distance between an atom of the substrate and one of the film.", "interface_dipole_eV": "How far joining raises the film's levels against the substrate's, from where a common vacuum level puts them."}, "search": ["the learned potential PET-MAD, with D3's dispersion, relaxed 32 placings, and has a work of separation of 1.06 J/m² for this one", "LaTaO₄ ends, before relaxing and in one cell of its face, in La₂O₂, O₂ at 0.3 Å, Ta₂O₂ at 1.6 Å, O₂ at 2.5 Å", "ZnSiAs₂ ends, before relaxing and in one cell of its face, in ZnSiAs₂, ZnSiAs₂ at 2.0 Å"], "other_endings": [], "bonding": "shortest distance across 1.71 Å (Si–O, the film's atom first); contacts within 1.17 times their covalent radii and 0.7 Å of both atoms' shortest: Si–O 2.3 per nm² at 1.71 Å, Zn–O 2.3 per nm² at 2.13–2.14 Å, As–La 6.9 per nm² at 2.95–3.65 Å", "structure": {"cell_A": [[0.0, 7.799, 0.0], [-11.122, 0.0, 0.0], [0.0, 0.0, 57.6]], "symbols": "O O La La O O Ta Ta O O O O O O O O Ta Ta O O La La O O O O La La O O Ta Ta O O O O O O O O Ta Ta O O La La O O O O La La O O Ta Ta O O O O O O O O Ta Ta O O La La O O O O La La O O Ta Ta O O O O O O O O Ta Ta O O La La O O O O La La O O Ta Ta O O O O O O O O Ta Ta O O La La O O O O La La O O Ta Ta O O O O O O O O Ta Ta O O La La O O As Zn Si As As Zn Si As As Zn Si As As Zn Si As As Zn Si As As Zn Si As As Zn Si As As Zn Si As As Zn Si As As Zn Si As As Zn Si As As Zn Si As As Zn Si As As Zn Si As As Zn Si As As Zn Si As As Zn Si As As Zn Si As As Zn Si As As Zn Si As As Zn Si As As Zn Si As As Zn Si As As Zn Si As", "substrate_atoms": 144, "positions_from_the_learned_potential_A": [[-5.52, 1.83, 6.53], [-2.82, 5.72, 6.53], [-1.46, 3.58, 7.14], [-1.32, 7.48, 7.15], [-2.72, 1.55, 6.85], [-5.62, 5.45, 6.85], [-4.25, 1.71, 7.96], [-4.09, 5.61, 7.96], [-4.59, 7.57, 8.05], [-3.75, 3.67, 8.05], [-2.33, 6.16, 8.98], [-0.45, 2.25, 8.98], [-3.22, 1.47, 9.69], [-5.12, 5.38, 9.69], [-0.92, 0.03, 10.58], [-1.86, 3.93, 10.58], [-1.29, 5.82, 10.6], [-1.49, 1.92, 10.6], [-2.73, 6.1, 11.86], [-0.06, 2.2, 11.86], [-4.05, 4.0, 11.91], [-4.29, 0.1, 11.91], [-0.09, 5.78, 12.2], [-2.69, 1.88, 12.2], [-5.47, 0.25, 13.95], [-2.87, 4.15, 13.95], [-1.51, 2.03, 14.25], [-1.27, 5.93, 14.25], [-2.84, 7.74, 14.3], [-5.51, 3.84, 14.3], [-4.26, 0.18, 15.56], [-4.08, 4.08, 15.56], [-4.64, 6.01, 15.56], [-3.7, 2.11, 15.56], [-2.31, 4.61, 16.41], [-0.47, 0.71, 16.41], [-3.25, 7.71, 17.21], [-5.09, 3.81, 17.21], [-0.92, 6.32, 18.06], [-1.86, 2.42, 18.06], [-1.3, 4.35, 18.06], [-1.48, 0.45, 18.06], [-2.73, 4.59, 19.33], [-0.06, 0.69, 19.33], [-4.05, 2.49, 19.38], [-4.29, 6.39, 19.38], [-0.09, 4.27, 19.67], [-2.69, 0.37, 19.67], [-5.47, 6.54, 21.42], [-2.87, 2.64, 21.42], [-1.51, 0.52, 21.71], [-1.27, 4.42, 21.71], [-2.84, 6.23, 21.76], [-5.51, 2.33, 21.76], [-4.16, 6.36, 23.09], [-4.12, 2.49, 23.04], [-4.63, 4.47, 23.09], [-3.71, 0.58, 23.04], [-2.25, 2.92, 23.86], [-10.9, 6.86, 24.55], [-2.54, 6.07, 24.17], [-5.19, 2.2, 24.62], [-0.85, 4.51, 25.8], [-1.7, 0.65, 25.65], [-1.43, 2.65, 25.53], [-1.46, 6.43, 25.73], [-3.04, 2.84, 26.47], [-0.19, 6.65, 27.27], [-4.21, 0.65, 26.4], [-4.53, 4.48, 27.32], [-0.27, 2.42, 27.49], [-3.05, 6.29, 26.72], [-11.08, 1.83, 6.53], [-8.38, 5.72, 6.53], [-7.02, 3.58, 7.14], [-6.89, 7.48, 7.15], [-8.28, 1.55, 6.85], [-0.06, 5.45, 6.85], [-9.81, 1.71, 7.96], [-9.65, 5.61, 7.96], [-10.15, 7.57, 8.05], [-9.31, 3.67, 8.05], [-7.9, 6.16, 8.98], [-6.01, 2.25, 8.98], [-8.78, 1.47, 9.69], [-10.68, 5.38, 9.69], [-6.49, 0.03, 10.58], [-7.42, 3.93, 10.58], [-6.85, 5.82, 10.6], [-7.05, 1.92, 10.6], [-8.29, 6.1, 11.86], [-5.62, 2.2, 11.86], [-9.61, 4.0, 11.91], [-9.85, 0.1, 11.91], [-5.65, 5.78, 12.2], [-8.25, 1.88, 12.2], [-11.03, 0.25, 13.95], [-8.43, 4.15, 13.95], [-7.07, 2.03, 14.25], [-6.83, 5.93, 14.25], [-8.4, 7.74, 14.3], [-11.07, 3.84, 14.3], [-9.82, 0.18, 15.56], [-9.64, 4.08, 15.56], [-10.2, 6.01, 15.56], [-9.26, 2.11, 15.56], [-7.87, 4.61, 16.41], [-6.03, 0.71, 16.41], [-8.81, 7.71, 17.21], [-10.65, 3.81, 17.21], [-6.48, 6.32, 18.06], [-7.42, 2.42, 18.06], [-6.86, 4.35, 18.06], [-7.04, 0.45, 18.06], [-8.29, 4.59, 19.33], [-5.62, 0.69, 19.33], [-9.61, 2.49, 19.38], [-9.85, 6.39, 19.38], [-5.65, 4.27, 19.67], [-8.25, 0.37, 19.67], [-11.03, 6.54, 21.42], [-8.43, 2.64, 21.42], [-7.07, 0.52, 21.71], [-6.83, 4.42, 21.71], [-8.4, 6.23, 21.76], [-11.07, 2.33, 21.76], [-9.78, 6.36, 23.03], [-9.64, 2.49, 23.05], [-10.19, 4.47, 23.08], [-9.28, 0.58, 23.02], [-7.85, 2.91, 23.9], [-5.3, 6.84, 24.65], [-8.09, 6.07, 24.13], [-10.72, 2.21, 24.69], [-6.44, 4.55, 25.79], [-7.32, 0.63, 25.63], [-7.01, 2.61, 25.65], [-7.06, 6.41, 25.62], [-8.63, 2.82, 26.55], [-5.83, 6.7, 27.5], [-9.79, 0.62, 26.43], [-10.05, 4.59, 27.43], [-5.76, 2.37, 27.22], [-8.62, 6.32, 26.69], [-10.65, 2.65, 51.07], [-3.93, 4.62, 50.26], [-4.01, 0.53, 50.24], [-5.13, 2.52, 50.77], [-2.18, 0.67, 48.79], [-0.68, 2.63, 48.85], [-6.37, 2.63, 48.76], [-2.15, 4.58, 48.66], [-4.98, 2.65, 46.81], [-3.56, 0.68, 46.75], [-3.56, 4.54, 46.76], [-10.51, 2.56, 46.74], [-2.18, 4.51, 44.85], [-6.34, 2.6, 44.8], [-0.78, 2.61, 44.8], [-2.17, 0.7, 44.75], [-10.51, 2.65, 42.88], [-3.56, 4.55, 42.83], [-3.56, 0.66, 42.83], [-4.96, 2.56, 42.78], [-2.18, 0.61, 40.91], [-0.78, 2.6, 40.86], [-6.34, 2.61, 40.86], [-2.17, 4.6, 40.81], [-4.95, 2.65, 38.94], [-3.56, 0.65, 38.89], [-3.56, 4.56, 38.9], [-10.52, 2.56, 38.85], [-2.18, 4.51, 36.97], [-6.34, 2.6, 36.93], [-0.78, 2.61, 36.92], [-2.17, 0.7, 36.88], [-10.51, 2.65, 35.0], [-3.56, 4.55, 34.95], [-3.56, 0.66, 34.96], [-4.96, 2.56, 34.91], [-2.11, 0.62, 33.09], [-0.73, 2.64, 32.93], [-6.34, 2.62, 32.98], [-2.18, 4.6, 32.98], [-4.88, 2.59, 31.11], [-3.51, 0.62, 31.17], [-3.54, 4.56, 31.05], [-10.55, 2.57, 30.84], [-2.1, 4.47, 29.19], [-0.98, 6.69, 29.23], [-1.01, 2.38, 29.02], [-2.51, 0.69, 29.04], [-5.09, 6.55, 51.07], [-9.49, 0.72, 50.26], [-9.57, 4.43, 50.24], [-10.69, 6.42, 50.77], [-7.74, 4.57, 48.79], [-6.24, 6.53, 48.85], [-0.81, 6.53, 48.76], [-7.71, 0.68, 48.66], [-10.54, 6.55, 46.81], [-9.12, 4.58, 46.75], [-9.12, 0.64, 46.76], [-4.95, 6.46, 46.74], [-7.74, 0.61, 44.85], [-0.78, 6.5, 44.8], [-6.34, 6.51, 44.8], [-7.73, 4.6, 44.75], [-4.95, 6.55, 42.88], [-9.12, 0.65, 42.83], [-9.12, 4.56, 42.83], [-10.52, 6.46, 42.78], [-7.74, 4.51, 40.91], [-6.34, 6.5, 40.86], [-0.78, 6.51, 40.86], [-7.73, 0.7, 40.81], [-10.51, 6.55, 38.94], [-9.12, 4.55, 38.89], [-9.12, 0.66, 38.9], [-4.96, 6.46, 38.85], [-7.74, 0.61, 36.97], [-0.78, 6.5, 36.93], [-6.34, 6.51, 36.92], [-7.73, 4.6, 36.88], [-4.95, 6.55, 35.0], [-9.12, 0.65, 34.95], [-9.12, 4.56, 34.96], [-10.52, 6.46, 34.91], [-7.75, 4.52, 33.05], [-6.32, 6.49, 32.94], [-0.77, 6.48, 32.98], [-7.72, 0.7, 32.97], [-10.49, 6.54, 31.05], [-9.07, 4.53, 31.01], [-9.15, 0.68, 31.08], [-4.94, 6.5, 30.91], [-7.94, 0.62, 29.11], [-6.43, 2.48, 29.23], [-6.51, 6.57, 29.06], [-7.58, 4.57, 29.13]], "relaxed_positions_A": [[-5.52, 1.83, 6.53], [-2.82, 5.72, 6.53], [-1.46, 3.58, 7.14], [-1.32, 7.48, 7.15], [-2.72, 1.55, 6.85], [-5.62, 5.45, 6.85], [-4.25, 1.71, 7.96], [-4.09, 5.61, 7.96], [-4.59, 7.57, 8.05], [-3.75, 3.67, 8.05], [-2.33, 6.16, 8.98], [-0.45, 2.25, 8.98], [-3.22, 1.47, 9.69], [-5.12, 5.38, 9.69], [-0.92, 0.03, 10.58], [-1.86, 3.93, 10.58], [-1.29, 5.82, 10.6], [-1.49, 1.92, 10.6], [-2.73, 6.1, 11.86], [-0.06, 2.2, 11.86], [-4.05, 4.0, 11.91], [-4.29, 0.1, 11.91], [-0.09, 5.78, 12.2], [-2.69, 1.88, 12.2], [-5.47, 0.25, 13.95], [-2.87, 4.15, 13.95], [-1.51, 2.03, 14.25], [-1.27, 5.93, 14.25], [-2.84, 7.74, 14.3], [-5.51, 3.84, 14.3], [-4.26, 0.18, 15.56], [-4.08, 4.08, 15.56], [-4.64, 6.01, 15.56], [-3.7, 2.11, 15.56], [-2.31, 4.61, 16.41], [-0.47, 0.71, 16.41], [-3.25, 7.71, 17.21], [-5.09, 3.81, 17.21], [-0.92, 6.32, 18.06], [-1.86, 2.42, 18.06], [-1.3, 4.35, 18.06], [-1.48, 0.45, 18.06], [-2.73, 4.59, 19.33], [-0.06, 0.69, 19.33], [-4.05, 2.49, 19.38], [-4.29, 6.39, 19.38], [-0.09, 4.27, 19.67], [-2.69, 0.37, 19.67], [-5.47, 6.54, 21.42], [-2.87, 2.64, 21.42], [-1.51, 0.52, 21.71], [-1.27, 4.42, 21.71], [-2.84, 6.23, 21.76], [-5.51, 2.33, 21.76], [-4.15, 6.37, 23.1], [-4.12, 2.5, 23.04], [-4.63, 4.47, 23.09], [-3.7, 0.58, 23.05], [-2.26, 2.93, 23.86], [-10.94, 6.87, 24.53], [-2.56, 6.06, 24.17], [-5.2, 2.2, 24.61], [-0.86, 4.52, 25.79], [-1.74, 0.66, 25.62], [-1.44, 2.65, 25.54], [-1.47, 6.43, 25.74], [-3.05, 2.85, 26.47], [-0.22, 6.67, 27.27], [-4.22, 0.66, 26.4], [-4.53, 4.48, 27.35], [-0.31, 2.42, 27.48], [-3.08, 6.29, 26.7], [-11.08, 1.83, 6.53], [-8.38, 5.72, 6.53], [-7.02, 3.58, 7.14], [-6.89, 7.48, 7.15], [-8.28, 1.55, 6.85], [-0.06, 5.45, 6.85], [-9.81, 1.71, 7.96], [-9.65, 5.61, 7.96], [-10.15, 7.57, 8.05], [-9.31, 3.67, 8.05], [-7.9, 6.16, 8.98], [-6.01, 2.25, 8.98], [-8.78, 1.47, 9.69], [-10.68, 5.38, 9.69], [-6.49, 0.03, 10.58], [-7.42, 3.93, 10.58], [-6.85, 5.82, 10.6], [-7.05, 1.92, 10.6], [-8.29, 6.1, 11.86], [-5.62, 2.2, 11.86], [-9.61, 4.0, 11.91], [-9.85, 0.1, 11.91], [-5.65, 5.78, 12.2], [-8.25, 1.88, 12.2], [-11.03, 0.25, 13.95], [-8.43, 4.15, 13.95], [-7.07, 2.03, 14.25], [-6.83, 5.93, 14.25], [-8.4, 7.74, 14.3], [-11.07, 3.84, 14.3], [-9.82, 0.18, 15.56], [-9.64, 4.08, 15.56], [-10.2, 6.01, 15.56], [-9.26, 2.11, 15.56], [-7.87, 4.61, 16.41], [-6.03, 0.71, 16.41], [-8.81, 7.71, 17.21], [-10.65, 3.81, 17.21], [-6.48, 6.32, 18.06], [-7.42, 2.42, 18.06], [-6.86, 4.35, 18.06], [-7.04, 0.45, 18.06], [-8.29, 4.59, 19.33], [-5.62, 0.69, 19.33], [-9.61, 2.49, 19.38], [-9.85, 6.39, 19.38], [-5.65, 4.27, 19.67], [-8.25, 0.37, 19.67], [-11.03, 6.54, 21.42], [-8.43, 2.64, 21.42], [-7.07, 0.52, 21.71], [-6.83, 4.42, 21.71], [-8.4, 6.23, 21.76], [-11.07, 2.33, 21.76], [-9.78, 6.37, 23.04], [-9.64, 2.5, 23.06], [-10.2, 4.47, 23.08], [-9.27, 0.58, 23.03], [-7.86, 2.93, 23.89], [-5.33, 6.85, 24.64], [-8.11, 6.06, 24.14], [-10.73, 2.21, 24.69], [-6.46, 4.55, 25.79], [-7.35, 0.63, 25.61], [-7.01, 2.62, 25.66], [-7.08, 6.42, 25.64], [-8.65, 2.83, 26.54], [-5.88, 6.7, 27.49], [-9.8, 0.62, 26.43], [-10.05, 4.6, 27.47], [-5.79, 2.37, 27.22], [-8.64, 6.32, 26.69], [-10.67, 2.65, 51.1], [-3.94, 4.62, 50.29], [-4.03, 0.54, 50.27], [-5.14, 2.52, 50.8], [-2.19, 0.67, 48.82], [-0.69, 2.63, 48.88], [-6.38, 2.63, 48.78], [-2.16, 4.58, 48.68], [-5.0, 2.65, 46.84], [-3.58, 0.68, 46.78], [-3.58, 4.54, 46.78], [-10.52, 2.57, 46.76], [-2.19, 4.51, 44.88], [-6.35, 2.6, 44.83], [-0.79, 2.61, 44.83], [-2.18, 0.7, 44.78], [-10.52, 2.65, 42.91], [-3.57, 4.56, 42.86], [-3.57, 0.66, 42.86], [-4.97, 2.56, 42.81], [-2.19, 0.61, 40.94], [-0.79, 2.6, 40.89], [-6.35, 2.61, 40.89], [-2.18, 4.6, 40.84], [-4.96, 2.65, 38.97], [-3.57, 0.66, 38.92], [-3.57, 4.56, 38.92], [-10.53, 2.56, 38.87], [-2.19, 4.51, 37.0], [-6.35, 2.6, 36.95], [-0.79, 2.61, 36.95], [-2.18, 0.7, 36.9], [-10.52, 2.65, 35.03], [-3.57, 4.56, 34.98], [-3.57, 0.66, 34.99], [-4.97, 2.56, 34.94], [-2.13, 0.63, 33.12], [-0.75, 2.65, 32.96], [-6.36, 2.61, 33.01], [-2.2, 4.61, 33.01], [-4.91, 2.61, 31.12], [-3.53, 0.62, 31.19], [-3.56, 4.57, 31.08], [-10.58, 2.56, 30.84], [-2.13, 4.48, 29.22], [-1.03, 6.71, 29.24], [-1.04, 2.38, 29.02], [-2.55, 0.7, 29.04], [-5.11, 6.55, 51.1], [-9.5, 0.72, 50.29], [-9.59, 4.44, 50.27], [-10.7, 6.42, 50.8], [-7.75, 4.57, 48.82], [-6.25, 6.53, 48.88], [-0.82, 6.53, 48.78], [-7.72, 0.68, 48.68], [-10.56, 6.55, 46.84], [-9.14, 4.58, 46.78], [-9.14, 0.64, 46.78], [-4.96, 6.47, 46.76], [-7.75, 0.61, 44.88], [-0.79, 6.5, 44.83], [-6.35, 6.51, 44.83], [-7.74, 4.6, 44.78], [-4.96, 6.55, 42.91], [-9.13, 0.66, 42.86], [-9.13, 4.56, 42.86], [-10.53, 6.46, 42.81], [-7.75, 4.51, 40.94], [-6.35, 6.5, 40.89], [-0.79, 6.51, 40.89], [-7.74, 0.7, 40.84], [-10.52, 6.55, 38.97], [-9.13, 4.56, 38.92], [-9.13, 0.66, 38.92], [-4.97, 6.46, 38.87], [-7.75, 0.61, 37.0], [-0.79, 6.5, 36.95], [-6.35, 6.51, 36.95], [-7.74, 4.6, 36.9], [-4.96, 6.55, 35.03], [-9.13, 0.66, 34.98], [-9.13, 4.56, 34.99], [-10.53, 6.46, 34.94], [-7.76, 4.51, 33.08], [-6.33, 6.5, 32.96], [-0.78, 6.49, 33.01], [-7.74, 0.7, 32.98], [-10.52, 6.54, 31.07], [-9.09, 4.53, 31.07], [-9.18, 0.68, 31.1], [-4.97, 6.5, 30.9], [-7.98, 0.62, 29.11], [-6.48, 2.48, 29.25], [-6.54, 6.57, 29.06], [-7.63, 4.57, 29.15]], "largest_force_eV_per_A": 0.016}, "run_times": ["structure search with the learned potential PET-MAD and D3 (240 atoms): 559 s on 16 vCPUs (AMD EPYC).", "r²SCAN+rVV10 potentials and edges of a bulk crystal in our DFT code, 2 runs (8 to 24 atoms): 8 s each on 16 vCPUs (AMD EPYC).", "HSE06 band edges of a bulk crystal in our DFT code (24 atoms): 14 s on 60 vCPUs (AMD EPYC).", "HSE06 band edges of a bulk crystal in our DFT code (8 atoms): 18 s on 16 vCPUs (Intel Xeon).", "r²SCAN+rVV10 relaxation of a slab in our DFT code, 3 runs (96 to 240 atoms): 114 to 1,999 s each on 16 vCPUs (Intel Xeon).", "r²SCAN+rVV10 single point of a slab in our DFT code, 3 runs (96 to 240 atoms): 70 to 601 s each on 16 vCPUs (AMD EPYC)."]}